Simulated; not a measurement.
{"material": "F-43m SiC(111)B on R-3m Ca₂Pt₃O₈(0001)", "family": "junctions of semiconductors and insulators", "design": {"substrate": "Ca2Pt3O8", "film": "SiC", "fit": 1}, "method": "One abrupt interface between two stoichiometric slabs in vacuum, at 0 K, with the film strained to the substrate. Indices are on the axes of each space group's standard setting. Each crystal was relaxed beforehand in r²SCAN+rVV10 in VASP. The learned potential PET-MAD ranked its faces and endings, and with D3 chose the arrangement, and but for magnetic metals and some other magnets set the film's thinning and inner displacements and each slab's far face, which DFT holds as they are. r²SCAN+rVV10 in our DFT code (PAW, 480 eV, dipole correction) relaxed up to 6 Å on each side of the interface, and the same atoms of each slab alone, for up to three pairs of endings. The values are those of the pair with the highest work of separation less the cost of its two cuts, which is the potential's less what the bare slabs gain in DFT. Band edges are those of the unstrained bulk crystals in HSE06, plus any spin–orbit shift from r²SCAN in VASP, lined up by the atoms' potentials in each slab's middle, and followed to the interface along any field there.", "check_against_measurements": {"summary": "The valence offsets were compared with published measurements on 103 pairs, whatever face was measured, and the conduction offsets on 40, many of them derived from measured gaps. They were 0.91 and 0.93 eV off (root mean square). Half of the valence offsets were within 0.38 eV, but 19 missed by over 1 eV, and the worst by 3.9 eV. Sorted afterwards, those with a face that is said to be made neutral by a partly filled plane, or with a warning of a field, did no better than predicting no change, and those with a gap of over 6 eV were about 1.2 eV off. The work and the dipole are unchecked. About a fifth of the library was added after this comparison: most of its magnets, ordered alloys and semimetals, every crystal of over 24 atoms, and those with Pr, Nd or a noble gas.", "properties": {"valence offset": {"bar": "missed, with a mean error in a change of 0.92 eV, against a bar of 0.35 and 1.76 for predicting no change", "least_change_taken_as_resolved": "0.95 eV"}, "conduction offset": {"bar": "missed, with a mean error in a change of 0.70 eV, against a bar of 0.35 and 1.42 for predicting no change", "least_change_taken_as_resolved": "0.95 eV"}}}, "known_limit": "Our DFT code often warns that a k-mesh, which is shifted off Γ, lacks the crystal's symmetry. For 107 bulk crystals with that warning, the HSE06 gaps were within 0.1 eV of VASP's. Its effect on the slabs is untested.", "warnings": ["Nothing tests how far the two crystals would react in time, or whether this interface could be grown. Other faces, endings or oxygen contents can give very different values."], "caution": "Some of these results are doubtful; see the notes after them.", "substrate": {"formula": "Ca2Pt3O8", "space_group": "R-3m", "lattice_lengths_A": [6.228, 6.228, 15.309], "face": "(0001)", "cells_in_the_ending": 1, "outer_planes_before_relaxing": "Ca, O₄ at 1.2 Å, Pt₃ at 2.2 Å", "on_the_relaxed_bare_face": "each element's outermost atom lies at a depth of 0.0 Å for Ca, 0.7 Å for O and 1.8 Å for Pt", "hse06_gap_eV": 2.96, "r2scan_rvv10_gap_without_spin_orbit_coupling_eV": 1.42, "spin_orbit_coupling_included": true, "bare_ionisation_energy_eV": 4.19, "bare_electron_affinity_eV": 1.23}, "film": {"formula": "SiC", "space_group": "F-43m", "lattice_lengths_A": [4.35, 4.35, 4.35], "face": "(111)B", "cells_in_the_ending": 4, "outer_planes_before_relaxing": "Si, C₄ at 1.9 Å, Si₄ at 2.5 Å", "on_the_relaxed_bare_face": "each element's outermost atom lies at a depth of 0.0 Å for Si and 0.9 Å for C", "note": "The lattice lengths are the unstrained crystal's, and the bare levels the strained film's.", "hse06_gap_eV": 2.22, "r2scan_rvv10_gap_without_spin_orbit_coupling_eV": 1.68, "spin_orbit_coupling_included": false, "bare_ionisation_energy_eV": 6.03, "bare_electron_affinity_eV": 3.81}, "fit": "4 cells of SiC(111)B on 1 of Ca₂Pt₃O₈(0001), with [01-1] along [1-210], in 33.6 Å² and 137 atoms; the film is strained by +1.2% and +1.2% in the plane and −0.2% along its normal", "values": {"valence_offset_eV": 1.54, "conduction_offset_eV": 0.8, "work_of_separation_J_per_m2": 1.91, "shortest_distance_across_A": 1.72, "interface_dipole_eV": 3.38, "alignment": "staggered (type II), with the lower conduction edge in Ca₂Pt₃O₈ and the higher valence edge in SiC"}, "standard_errors": {"valence_offset_eV": 0.13, "conduction_offset_eV": 0.13, "interface_dipole_eV": 0.13}, "definitions": {"valence_offset_eV": "The film's valence edge less the substrate's.", "conduction_offset_eV": "The film's conduction edge less the substrate's.", "work_of_separation_J_per_m2": "The energy to part the interface into two relaxed slabs, with the film still strained.", "shortest_distance_across_A": "The shortest distance between an atom of the substrate and one of the film.", "interface_dipole_eV": "How far joining raises the film's levels against the substrate's, from where a common vacuum level puts them.", "standard_errors": "Rough allowances for tied endings, a field in a slab, charge in r²SCAN's bands or a semimetal's gap on the k-mesh. They aren't statistical, and leave out the method's own error."}, "search": ["the learned potential PET-MAD, with D3's dispersion, relaxed 32 placings of 2 pairs of endings, and has a work of separation of 2.56 J/m² for this one", "Ca₂Pt₃O₈ ends, before relaxing and in one cell of its face, in Ca, O₄ at 1.2 Å, Pt₃ at 2.2 Å", "SiC(111)B is made neutral by a partly filled outer plane, and ends, before relaxing and in 4 cells of its face, in Si, C₄ at 1.9 Å, Si₄ at 2.5 Å"], "other_endings": [], "bonding": "shortest distance across 1.72 Å (Si–O, the film's atom first); contacts within 1.17 times their covalent radii and 0.7 Å of both atoms' shortest: Si–O 8.9 per nm² at 1.72 Å, C–Ca 8.9 per nm² at 2.55–2.56 Å, Si–Ca 8.9 per nm² at 2.98 Å", "structure": {"cell_A": [[6.228, 0.0, 0.0], [-3.114, 5.393, 0.0], [0.0, 0.0, 60.48]], "symbols": "Ca O O O O Pt Pt Pt O O O O Ca Ca O O O O Pt Pt Pt O O O O Ca Ca O O O O Pt Pt Pt O O O O Ca Ca O O O O Pt Pt Pt O O O O Ca Ca O O O O Pt Pt Pt O O O O Ca Si Si Si C C C C Si Si Si Si C C C C Si Si Si Si C C C C Si Si Si Si C C C C Si Si Si Si C C C C Si Si Si Si C C C C Si Si Si Si C C C C Si Si Si Si C C C C Si Si Si Si C C C C Si", "substrate_atoms": 65, "positions_from_the_learned_potential_A": [[6.22, 0.0, 7.0], [1.75, 1.01, 7.64], [4.47, 1.02, 7.64], [3.11, 3.38, 7.64], [0.0, 3.6, 7.72], [1.56, 2.7, 8.71], [3.11, 0.01, 8.71], [4.66, 2.7, 8.71], [3.11, 1.8, 9.7], [1.4, 4.41, 9.78], [-1.4, 4.41, 9.79], [-0.0, 1.98, 9.78], [0.0, 0.0, 10.97], [-0.0, 3.6, 11.57], [1.72, 4.59, 12.72], [-1.72, 4.59, 12.72], [0.0, 1.61, 12.72], [3.11, 1.8, 12.85], [4.67, 0.9, 13.81], [3.11, 3.6, 13.81], [1.56, 0.9, 13.81], [0.0, 0.0, 14.78], [4.51, 2.6, 14.9], [1.72, 2.6, 14.9], [3.11, 0.19, 14.9], [0.0, 3.6, 16.04], [3.11, 1.8, 16.69], [-1.39, 2.79, 17.82], [1.39, 2.79, 17.82], [0.0, 5.21, 17.82], [3.11, 5.39, 17.95], [-1.56, 4.49, 18.91], [0.0, 1.8, 18.91], [1.56, 4.49, 18.91], [0.0, 3.6, 19.88], [1.39, 0.8, 20.01], [4.83, 0.8, 20.01], [3.11, 3.78, 20.01], [3.11, 1.8, 21.14], [0.0, 0.0, 21.79], [1.72, 0.99, 22.93], [4.51, 0.99, 22.93], [3.11, 3.41, 22.93], [-0.0, 3.6, 23.05], [1.56, 2.7, 24.02], [3.11, 0.0, 24.02], [-1.56, 2.7, 24.02], [3.11, 1.8, 24.98], [1.39, 4.4, 25.11], [-1.39, 4.4, 25.11], [-0.0, 1.99, 25.11], [0.0, 0.0, 26.12], [0.0, 3.59, 26.78], [1.74, 4.6, 28.03], [-1.75, 4.6, 28.03], [0.0, 1.58, 28.03], [3.12, 1.8, 28.17], [4.69, 0.89, 29.13], [3.12, 3.61, 29.13], [1.54, 0.89, 29.13], [3.11, 5.39, 30.11], [4.38, 2.52, 30.43], [1.86, 2.52, 30.43], [3.12, 0.34, 30.43], [0.0, 3.6, 31.36], [1.56, 4.45, 53.48], [0.05, 1.82, 53.48], [3.08, 1.82, 53.48], [1.56, 0.95, 53.21], [3.08, 3.57, 53.21], [0.05, 3.57, 53.21], [4.68, 0.9, 53.25], [3.12, 3.6, 51.33], [1.56, 0.89, 51.33], [4.67, 0.9, 51.24], [-0.0, 3.6, 51.33], [3.12, 0.0, 50.7], [-1.55, 2.7, 50.7], [1.56, 2.7, 50.68], [0.01, 0.0, 50.7], [-1.55, 2.7, 48.8], [3.12, 0.0, 48.8], [0.0, 0.0, 48.8], [1.56, 2.7, 48.8], [1.56, 4.5, 48.18], [0.0, 1.8, 48.18], [3.12, 1.8, 48.18], [-1.55, 4.5, 48.18], [0.0, 1.8, 46.29], [1.56, 4.5, 46.29], [-1.55, 4.5, 46.29], [3.12, 1.8, 46.29], [3.12, 3.6, 45.67], [1.56, 0.9, 45.67], [4.67, 0.9, 45.67], [0.0, 3.6, 45.67], [1.56, 0.9, 43.78], [3.12, 3.6, 43.78], [0.0, 3.6, 43.78], [4.67, 0.9, 43.78], [-1.55, 2.7, 43.16], [3.12, 0.0, 43.16], [0.0, 0.0, 43.16], [1.56, 2.7, 43.16], [3.12, 0.0, 41.28], [-1.55, 2.7, 41.28], [1.56, 2.7, 41.28], [0.0, 0.0, 41.28], [0.0, 1.8, 40.66], [1.56, 4.5, 40.66], [-1.55, 4.5, 40.66], [3.12, 1.8, 40.66], [1.56, 4.5, 38.77], [0.0, 1.8, 38.77], [3.12, 1.8, 38.77], [-1.55, 4.5, 38.77], [1.56, 0.9, 38.15], [3.12, 3.6, 38.15], [0.0, 3.6, 38.15], [4.67, 0.9, 38.15], [3.12, 3.61, 36.25], [1.55, 0.89, 36.25], [4.69, 0.89, 36.25], [0.0, 3.6, 36.25], [3.12, 0.01, 35.67], [4.66, 2.69, 35.67], [1.57, 2.69, 35.67], [0.0, 0.0, 35.64], [-1.52, 2.72, 33.75], [0.0, 5.36, 33.75], [0.0, 0.0, 33.59], [1.53, 2.72, 33.75], [1.54, 4.49, 33.21], [0.0, 1.82, 33.21], [3.12, 1.8, 33.13], [-1.54, 4.49, 33.21], [3.12, 1.8, 31.35]], "relaxed_positions_A": [[6.22, 0.0, 7.0], [1.75, 1.01, 7.64], [4.47, 1.02, 7.64], [3.11, 3.38, 7.64], [0.0, 3.6, 7.72], [1.56, 2.7, 8.71], [3.11, 0.01, 8.71], [4.66, 2.7, 8.71], [3.11, 1.8, 9.7], [1.4, 4.41, 9.78], [-1.4, 4.41, 9.79], [-0.0, 1.98, 9.78], [0.0, 0.0, 10.97], [-0.0, 3.6, 11.57], [1.72, 4.59, 12.72], [-1.72, 4.59, 12.72], [0.0, 1.61, 12.72], [3.11, 1.8, 12.85], [4.67, 0.9, 13.81], [3.11, 3.6, 13.81], [1.56, 0.9, 13.81], [0.0, 0.0, 14.78], [4.51, 2.6, 14.9], [1.72, 2.6, 14.9], [3.11, 0.19, 14.9], [0.0, 3.6, 16.04], [3.11, 1.8, 16.69], [-1.39, 2.79, 17.82], [1.39, 2.79, 17.82], [0.0, 5.21, 17.82], [3.11, 5.39, 17.95], [-1.56, 4.49, 18.91], [0.0, 1.8, 18.91], [1.56, 4.49, 18.91], [0.0, 3.6, 19.88], [1.39, 0.8, 20.01], [4.83, 0.8, 20.01], [3.11, 3.78, 20.01], [3.11, 1.8, 21.14], [0.0, 0.0, 21.79], [1.72, 0.99, 22.93], [4.51, 0.99, 22.93], [3.11, 3.41, 22.93], [0.0, 3.6, 23.05], [1.56, 2.7, 24.02], [3.11, 0.0, 24.02], [-1.56, 2.7, 24.02], [3.11, 1.8, 24.98], [1.39, 4.4, 25.11], [-1.39, 4.4, 25.11], [0.0, 1.99, 25.11], [0.0, 0.0, 26.2], [0.0, 3.6, 26.85], [1.73, 4.6, 28.02], [-1.73, 4.6, 28.02], [0.0, 1.59, 28.02], [3.12, 1.8, 28.19], [4.69, 0.89, 29.15], [3.12, 3.62, 29.15], [1.54, 0.89, 29.15], [3.12, 5.39, 30.14], [4.38, 2.53, 30.46], [1.85, 2.53, 30.46], [3.12, 0.34, 30.46], [0.0, 3.6, 31.35], [1.56, 4.45, 53.48], [0.05, 1.82, 53.48], [3.08, 1.82, 53.48], [1.56, 0.95, 53.2], [3.08, 3.57, 53.21], [0.05, 3.57, 53.2], [4.68, 0.9, 53.25], [3.12, 3.6, 51.33], [1.56, 0.89, 51.32], [4.67, 0.9, 51.24], [-0.0, 3.6, 51.32], [3.12, -0.0, 50.7], [-1.55, 2.7, 50.7], [1.56, 2.7, 50.67], [0.01, -0.0, 50.7], [-1.55, 2.7, 48.8], [3.12, 0.0, 48.8], [0.0, 0.0, 48.8], [1.56, 2.7, 48.8], [1.56, 4.5, 48.18], [0.0, 1.8, 48.18], [3.12, 1.8, 48.18], [-1.55, 4.5, 48.18], [0.0, 1.8, 46.29], [1.56, 4.5, 46.29], [-1.55, 4.5, 46.29], [3.12, 1.8, 46.29], [3.12, 3.6, 45.67], [1.56, 0.9, 45.67], [4.67, 0.9, 45.67], [0.0, 3.6, 45.67], [1.56, 0.9, 43.78], [3.12, 3.6, 43.78], [0.0, 3.6, 43.78], [4.67, 0.9, 43.78], [-1.55, 2.7, 43.16], [3.12, 0.0, 43.16], [0.0, 0.0, 43.16], [1.56, 2.7, 43.16], [3.12, 0.0, 41.27], [-1.55, 2.7, 41.27], [1.56, 2.7, 41.27], [0.0, 0.0, 41.27], [0.0, 1.8, 40.65], [1.56, 4.5, 40.65], [-1.55, 4.5, 40.65], [3.12, 1.8, 40.65], [1.56, 4.5, 38.77], [0.0, 1.8, 38.77], [3.12, 1.8, 38.77], [-1.55, 4.5, 38.77], [1.56, 0.9, 38.15], [3.12, 3.6, 38.15], [0.0, 3.6, 38.15], [4.67, 0.9, 38.15], [3.12, 3.61, 36.25], [1.55, 0.89, 36.25], [4.68, 0.89, 36.25], [0.0, 3.6, 36.25], [3.12, 0.01, 35.66], [4.67, 2.69, 35.66], [1.57, 2.69, 35.66], [0.0, 0.0, 35.62], [-1.53, 2.71, 33.76], [0.0, 5.36, 33.76], [0.0, 0.0, 33.61], [1.53, 2.71, 33.76], [1.55, 4.49, 33.18], [0.0, 1.81, 33.18], [3.12, 1.8, 33.15], [-1.54, 4.49, 33.18], [3.12, 1.8, 31.37]], "largest_force_eV_per_A": 0.041}, "notes_on_the_results": {"warnings": ["The slab of SiC carries a field, by which its levels are put 0.87 eV higher at the interface than in its middle. The values are less sure for that.", "Alone, the slab of SiC has states deep in its gap, as a face that isn't fully reconstructed does. Its bare levels, the dipole and the work may therefore be far from a real surface's, and so may the line-up where the crystals hardly bond.", "Alone, the slab of SiC has rearranged, moving an atom of Si by 2.1 Å. Its bare levels are that slab's, and the work is measured against it."]}, "run_times": ["structure search with the learned potential PET-MAD and D3 (137 atoms): 299 s on 16 vCPUs (AMD EPYC).", "r²SCAN+rVV10 potentials and edges of a bulk crystal in our DFT code, 2 runs (2 to 13 atoms): 6 to 8 s each on 16 vCPUs (Intel Xeon).", "HSE06 band edges of a bulk crystal in our DFT code, 2 runs (2 to 13 atoms): 8 to 10 s each on 16 vCPUs (AMD EPYC, Intel Xeon).", "r²SCAN+rVV10 relaxation of a slab in our DFT code, 3 runs (65 to 137 atoms): 86 to 529 s each on 16 vCPUs (AMD EPYC, Intel Xeon).", "r²SCAN+rVV10 single point of a slab in our DFT code, 3 runs (65 to 137 atoms): 43 to 174 s each on 16 vCPUs (Intel Xeon)."]}